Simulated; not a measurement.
{"material": "P-3m1 Ag₂F(10-10) on Pnnm FeP₂(001)", "family": "metals on semiconductors and insulators", "design": {"substrate": "FeP2", "film": "Ag2F", "fit": 1}, "method": "One abrupt interface between two stoichiometric slabs in vacuum, at 0 K, with the film strained to the substrate. Indices are on the axes of each space group's standard setting. Each crystal was relaxed beforehand in r²SCAN+rVV10 in VASP. The learned potential PET-MAD ranked its faces and endings, and with D3 chose the arrangement, and but for magnetic metals and some other magnets set the film's thinning and inner displacements and each slab's far face, which DFT holds as they are. r²SCAN+rVV10 in our DFT code (PAW, 480 eV, dipole correction) relaxed up to 6 Å on each side of the interface, and the same atoms of each slab alone, for up to three pairs of endings. The values are those of the pair with the highest work of separation less the cost of its two cuts, which is the potential's less what the bare slabs gain in DFT. Band edges are those of the unstrained bulk crystals in HSE06, plus any spin–orbit shift from r²SCAN in VASP, lined up by the atoms' potentials in each slab's middle, and followed to the interface along any field there.", "check_against_measurements": {"summary": "The barriers were compared with published measurements on 249 pairs, whatever face was measured and with a pair's two barriers related by its measured gap, and were 0.45 eV off for electrons and 0.53 for holes (root mean square), with the largest misses on wide gaps. Their differences between two substrates under one metal beat predicting none, though for electrons only narrowly without the gaps of over 5 eV, but those between two metals on one substrate didn't: they were 0.44 eV off against 0.38, though 70% of those measured at 0.2 eV or more had the right sign. The works were compared with those of 62 pairs, mostly from liquid drops on ceramics or glass and then raised by 28% (the median by which the solid metals' calculated surface energies exceed their liquids' measured surface tensions), and were 0.76 J/m² too high on average, most of all on nitrides, SiC and diamond, and their differences were worse than predicting none (1.04 against 0.54 J/m²). The dipole is unchecked. Where two metals' barriers were calculated to differ by 0.65 eV or more, the measured difference was typically a third of that, so a ranking of metals is the calculation's, and may not hold in real contacts. The 25 electron barriers that were calculated at 0.6 eV or less, with 1.5 eV or more for holes, were 0.5 eV too low on average. About a fifth of the library was added after this comparison: most of its magnets, ordered alloys and semimetals, every crystal of over 24 atoms, and those with Pr, Nd or a noble gas. Eleven electron barriers with those metals, seven of them Cr's, were then 0.77 eV off, or 0.43 without Cr on BN, which was 2.2 eV too low. Three more were stopped unfinished.", "properties": {"electron barrier": {"bar": "missed, with an error in a change of substrate of 0.63 eV, against a bar of 0.40 and 1.31 for predicting no change", "least_change_taken_as_resolved": "0.65 eV"}, "hole barrier": {"bar": "missed, with an error in a change of substrate of 0.80 eV, against a bar of 0.40 and 1.71 for predicting no change", "least_change_taken_as_resolved": "0.8 eV"}}, "failed": {"a barrier's change between two metals on one substrate": "an error of 0.44 eV, against a bar of 0.40 and 0.38 for predicting no change", "work of separation": "an error in a change of 1.04 J/m², against a bar of 0.45 and 0.54 for predicting no change"}}, "known_limit": "Against measurements of liquid metals on crystals with a gap, this method's works of separation did worse than predicting no change. They are those of ideal, clean faces, and can be many times the measured ones, above all on diamond, SiC and nitrides.", "warnings": ["Nothing tests how far the two crystals would react in time, or whether this interface could be grown. Other faces, endings or oxygen contents can give very different values."], "caution": "Some of these results are doubtful; see the notes after them.", "substrate": {"formula": "FeP2", "space_group": "Pnnm", "lattice_lengths_A": [4.918, 5.621, 2.711], "face": "(001)", "cells_in_the_ending": 1, "outer_planes_before_relaxing": "FeP₂, FeP₂ at 1.4 Å, FeP₂ at 2.7 Å", "on_the_relaxed_bare_face": "each element's outermost atom lies at a depth of 0.0 Å for P and 0.0 Å for Fe", "hse06_gap_eV": 1.61, "r2scan_rvv10_gap_without_spin_orbit_coupling_eV": 0.68, "spin_orbit_coupling_included": false, "bare_ionisation_energy_eV": 5.74, "bare_electron_affinity_eV": 4.13}, "film": {"formula": "Ag2F", "space_group": "P-3m1", "lattice_lengths_A": [2.97, 2.97, 5.714], "face": "(10-10)", "cells_in_the_ending": 1, "outer_planes_before_relaxing": "Ag, F at 0.9 Å, Ag at 1.7 Å, Ag at 2.6 Å", "on_the_relaxed_bare_face": "each element's outermost atom lies at a depth of 0.0 Å for F and 0.2 Å for Ag", "note": "The lattice lengths are the unstrained crystal's, and the bare levels the strained film's.", "bare_work_function_eV": 5.02}, "fit": "5 cells of Ag₂F(10-10) on 3 of FeP₂(001), with [0001] along [010], in 82.9 Å² and 228 atoms; the film is strained by −0.6% and −1.6% in the plane and +1.9% along its normal", "values": {"electron_barrier_eV": 0.57, "hole_barrier_eV": 1.05, "work_of_separation_J_per_m2": 1.9, "shortest_distance_across_A": 1.89, "interface_dipole_eV": 0.32}, "standard_errors": {}, "definitions": {"electron_barrier_eV": "The substrate's conduction edge less the Fermi level.", "hole_barrier_eV": "The Fermi level less the substrate's valence edge.", "work_of_separation_J_per_m2": "The energy to part the interface into two relaxed slabs, with the film still strained.", "shortest_distance_across_A": "The shortest distance between an atom of the substrate and one of the film.", "interface_dipole_eV": "How far joining raises the film's levels against the substrate's, from where a common vacuum level puts them."}, "search": ["the learned potential PET-MAD, with D3's dispersion, relaxed 32 placings, and has a work of separation of 1.85 J/m² for this one", "FeP₂ ends, before relaxing and in one cell of its face, in FeP₂, FeP₂ at 1.4 Å, FeP₂ at 2.7 Å", "Ag₂F ends, before relaxing and in one cell of its face, in Ag, F at 0.9 Å, Ag at 1.7 Å, Ag at 2.6 Å"], "other_endings": [], "bonding": "shortest distance across 1.89 Å (F–Fe, the film's atom first); contacts within 1.17 times their covalent radii and 0.7 Å of both atoms' shortest: F–Fe 6.0 per nm² at 1.89–2.08 Å, Ag–P 9.6 per nm² at 2.37–2.58 Å, Ag–Fe 3.6 per nm² at 2.85–2.95 Å", "structure": {"cell_A": [[0.0, 5.621, 0.0], [-14.755, 0.0, 0.0], [0.0, 0.0, 50.4]], "symbols": "Fe P P Fe P P Fe P P Fe P P Fe P P Fe P P Fe P P Fe P P Fe P P Fe P P Fe P P Fe P P Fe P P Fe P P Fe P P Fe P P Fe P P Fe P P Fe P P Fe P P Fe P P Fe P P Fe P P Fe P P Fe P P Fe P P Fe P P Fe P P Fe P P Fe P P Fe P P Fe P P Fe P P Fe P P Fe P P Fe P P Fe P P Fe P P Fe P P Fe P P Fe P P Fe P P Fe P P Fe P P Fe P P Fe P P Fe P P Fe P P Fe P P Fe P P Fe P P Ag F Ag Ag F Ag Ag F Ag Ag F Ag Ag F Ag Ag F Ag Ag F Ag Ag F Ag Ag F Ag Ag F Ag Ag F Ag Ag F Ag Ag F Ag Ag F Ag Ag F Ag Ag F Ag Ag F Ag Ag F Ag Ag F Ag Ag F Ag Ag F Ag Ag F Ag Ag F Ag Ag F Ag Ag F Ag", "substrate_atoms": 153, "positions_from_the_learned_potential_A": [[-9.83, 0.0, 7.65], [-5.71, 3.6, 7.64], [-9.04, 2.02, 7.64], [-7.38, 2.81, 8.86], [-8.21, 4.89, 8.83], [-6.53, 0.74, 8.84], [-9.83, 0.0, 10.26], [-5.76, 3.56, 10.24], [-9.0, 2.07, 10.24], [-7.38, 2.81, 11.58], [-8.22, 4.89, 11.58], [-6.54, 0.73, 11.58], [-9.84, 0.0, 12.92], [-5.76, 3.55, 12.92], [-9.0, 2.08, 12.92], [-7.38, 2.81, 14.28], [-8.22, 4.89, 14.28], [-6.54, 0.73, 14.28], [-9.84, 0.0, 15.63], [-5.76, 3.55, 15.63], [-9.0, 2.08, 15.63], [-7.38, 2.81, 16.99], [-8.22, 4.89, 16.99], [-6.54, 0.73, 16.99], [-9.84, 0.0, 18.35], [-5.76, 3.55, 18.35], [-9.0, 2.08, 18.35], [-7.38, 2.81, 19.7], [-8.22, 4.89, 19.7], [-6.54, 0.73, 19.7], [-9.84, 0.0, 21.06], [-5.76, 3.55, 21.06], [-9.0, 2.08, 21.06], [-7.38, 2.81, 22.41], [-8.22, 4.89, 22.41], [-6.54, 0.73, 22.41], [-9.84, 0.0, 23.77], [-5.76, 3.55, 23.77], [-9.0, 2.08, 23.77], [-7.38, 2.81, 25.12], [-8.22, 4.89, 25.12], [-6.54, 0.73, 25.12], [-9.84, 0.0, 26.45], [-5.77, 3.56, 26.45], [-8.99, 2.07, 26.46], [-7.39, 2.81, 27.85], [-8.25, 4.9, 27.9], [-6.51, 0.72, 27.88], [-9.88, 5.6, 29.17], [-5.68, 3.58, 29.06], [-9.07, 2.04, 29.11], [-4.92, 0.0, 7.65], [-0.79, 3.6, 7.64], [-4.12, 2.02, 7.64], [-2.46, 2.81, 8.86], [-3.29, 4.89, 8.83], [-1.62, 0.74, 8.84], [-4.92, 0.0, 10.26], [-0.84, 3.56, 10.24], [-4.08, 2.07, 10.24], [-2.46, 2.81, 11.58], [-3.3, 4.89, 11.58], [-1.62, 0.73, 11.58], [-4.92, 0.0, 12.92], [-0.84, 3.55, 12.92], [-4.08, 2.08, 12.92], [-2.46, 2.81, 14.28], [-3.3, 4.89, 14.28], [-1.62, 0.73, 14.28], [-4.92, 0.0, 15.63], [-0.84, 3.55, 15.63], [-4.08, 2.08, 15.63], [-2.46, 2.81, 16.99], [-3.3, 4.89, 16.99], [-1.62, 0.73, 16.99], [-4.92, 0.0, 18.35], [-0.84, 3.55, 18.35], [-4.08, 2.08, 18.35], [-2.46, 2.81, 19.7], [-3.3, 4.89, 19.7], [-1.62, 0.73, 19.7], [-4.92, 0.0, 21.06], [-0.84, 3.55, 21.06], [-4.08, 2.08, 21.06], [-2.46, 2.81, 22.41], [-3.3, 4.89, 22.41], [-1.62, 0.73, 22.41], [-4.92, 0.0, 23.77], [-0.84, 3.55, 23.77], [-4.08, 2.08, 23.77], [-2.46, 2.81, 25.11], [-3.3, 4.89, 25.12], [-1.62, 0.73, 25.11], [-4.92, 0.0, 26.44], [-0.83, 3.54, 26.42], [-4.09, 2.07, 26.44], [-2.45, 2.8, 27.81], [-3.3, 4.89, 27.81], [-1.58, 0.71, 27.85], [-4.86, 0.02, 29.12], [-0.75, 3.53, 28.98], [-4.12, 2.07, 28.99], [-14.75, 0.0, 7.65], [-10.63, 3.6, 7.64], [-13.95, 2.02, 7.64], [-12.29, 2.81, 8.86], [-13.13, 4.89, 8.83], [-11.45, 0.74, 8.84], [-14.75, 0.0, 10.26], [-10.67, 3.56, 10.24], [-13.91, 2.07, 10.24], [-12.3, 2.81, 11.58], [-13.14, 4.89, 11.58], [-11.45, 0.73, 11.58], [0.0, 0.0, 12.92], [-10.68, 3.55, 12.92], [-13.91, 2.08, 12.92], [-12.3, 2.81, 14.28], [-13.14, 4.89, 14.28], [-11.46, 0.73, 14.28], [0.0, 0.0, 15.63], [-10.68, 3.55, 15.63], [-13.91, 2.08, 15.63], [-12.3, 2.81, 16.99], [-13.14, 4.89, 16.99], [-11.46, 0.73, 16.99], [0.0, 0.0, 18.35], [-10.68, 3.55, 18.35], [-13.91, 2.08, 18.35], [-12.3, 2.81, 19.7], [-13.14, 4.89, 19.7], [-11.46, 0.73, 19.7], [0.0, 0.0, 21.06], [-10.68, 3.55, 21.06], [-13.91, 2.08, 21.06], [-12.3, 2.81, 22.41], [-13.14, 4.89, 22.41], [-11.46, 0.73, 22.41], [0.0, 0.0, 23.77], [-10.68, 3.55, 23.77], [-13.91, 2.08, 23.77], [-12.29, 2.81, 25.11], [-13.13, 4.89, 25.1], [-11.45, 0.73, 25.12], [-14.75, 5.62, 26.42], [-10.67, 3.54, 26.43], [-13.91, 2.06, 26.44], [-12.32, 2.81, 27.8], [-13.15, 4.9, 27.84], [-11.45, 0.74, 27.84], [-14.74, 5.57, 29.12], [-10.64, 3.55, 28.97], [-13.96, 2.0, 29.11], [-4.37, 0.24, 42.55], [-5.84, 4.09, 42.76], [-4.37, 2.74, 41.52], [-2.89, 0.77, 40.22], [-4.36, 4.52, 39.74], [-5.84, 3.02, 38.62], [-4.37, 0.82, 37.74], [-5.84, 4.72, 36.87], [-4.34, 2.99, 35.97], [-2.86, 0.83, 35.08], [-4.37, 4.96, 33.71], [-5.96, 2.92, 33.63], [-4.26, 1.23, 32.22], [-3.35, 5.34, 30.54], [-4.83, 3.81, 31.43], [-7.32, 0.24, 42.55], [-8.79, 4.09, 42.76], [-7.32, 2.74, 41.52], [-5.84, 0.77, 40.22], [-7.31, 4.52, 39.74], [-8.8, 3.02, 38.62], [-7.32, 0.82, 37.74], [-8.79, 4.72, 36.87], [-7.31, 2.97, 36.08], [-5.78, 0.73, 35.16], [-7.32, 4.84, 34.12], [-8.72, 3.01, 33.61], [-7.49, 0.85, 32.44], [-5.9, 0.38, 30.78], [-7.37, 2.94, 30.73], [-10.27, 0.24, 42.55], [-11.74, 4.09, 42.76], [-10.28, 2.74, 41.52], [-8.8, 0.77, 40.22], [-10.27, 4.52, 39.74], [-11.75, 3.02, 38.62], [-10.27, 0.82, 37.74], [-11.74, 4.72, 36.87], [-10.31, 2.99, 36.02], [-8.82, 0.8, 35.2], [-10.3, 4.72, 34.19], [-11.9, 3.11, 33.44], [-10.32, 0.86, 32.65], [-8.82, 5.2, 30.84], [-10.07, 3.15, 31.34], [-13.22, 0.24, 42.55], [-14.69, 4.09, 42.76], [-13.23, 2.74, 41.52], [-11.75, 0.77, 40.22], [-13.22, 4.52, 39.74], [-14.7, 3.02, 38.62], [-13.22, 0.82, 37.74], [-14.69, 4.72, 36.87], [-13.26, 3.07, 35.96], [-11.82, 0.85, 35.12], [-13.25, 4.98, 33.82], [-0.01, 3.27, 32.78], [-13.14, 1.16, 32.06], [-11.34, 0.18, 30.61], [-12.68, 3.48, 30.61], [-1.42, 0.24, 42.55], [-2.89, 4.09, 42.76], [-1.42, 2.74, 41.52], [-14.7, 0.77, 40.22], [-1.41, 4.52, 39.74], [-2.89, 3.02, 38.62], [-1.42, 0.82, 37.74], [-2.89, 4.72, 36.87], [-1.39, 3.02, 35.97], [-14.66, 1.02, 34.83], [-1.36, 4.84, 34.04], [-2.82, 3.11, 33.47], [-1.42, 0.91, 32.37], [-14.55, 5.26, 31.04], [-2.33, 2.8, 30.65]], "relaxed_positions_A": [[-9.83, 0.0, 7.65], [-5.71, 3.6, 7.64], [-9.04, 2.02, 7.64], [-7.38, 2.81, 8.86], [-8.21, 4.89, 8.83], [-6.53, 0.74, 8.84], [-9.83, 0.0, 10.26], [-5.76, 3.56, 10.24], [-9.0, 2.07, 10.24], [-7.38, 2.81, 11.58], [-8.22, 4.89, 11.58], [-6.54, 0.73, 11.58], [-9.84, 0.0, 12.92], [-5.76, 3.55, 12.92], [-9.0, 2.08, 12.92], [-7.38, 2.81, 14.28], [-8.22, 4.89, 14.28], [-6.54, 0.73, 14.28], [-9.84, 0.0, 15.63], [-5.76, 3.55, 15.63], [-9.0, 2.08, 15.63], [-7.38, 2.81, 16.99], [-8.22, 4.89, 16.99], [-6.54, 0.73, 16.99], [-9.84, 0.0, 18.35], [-5.76, 3.55, 18.35], [-9.0, 2.08, 18.35], [-7.38, 2.81, 19.7], [-8.22, 4.89, 19.7], [-6.54, 0.73, 19.7], [-9.84, 0.0, 21.06], [-5.76, 3.55, 21.06], [-9.0, 2.08, 21.06], [-7.38, 2.81, 22.41], [-8.22, 4.89, 22.41], [-6.54, 0.73, 22.41], [-9.84, 0.0, 23.77], [-5.76, 3.55, 23.77], [-9.0, 2.08, 23.77], [-7.38, 2.81, 25.13], [-8.22, 4.89, 25.14], [-6.53, 0.74, 25.14], [-9.84, 0.0, 26.48], [-5.77, 3.55, 26.47], [-9.0, 2.08, 26.48], [-7.38, 2.82, 27.86], [-8.23, 4.91, 27.87], [-6.52, 0.73, 27.89], [-9.84, 5.65, 29.15], [-5.7, 3.58, 29.11], [-9.05, 2.08, 29.12], [-4.92, 0.0, 7.65], [-0.79, 3.6, 7.64], [-4.12, 2.02, 7.64], [-2.46, 2.81, 8.86], [-3.29, 4.89, 8.83], [-1.62, 0.74, 8.84], [-4.92, 0.0, 10.26], [-0.84, 3.56, 10.24], [-4.08, 2.07, 10.24], [-2.46, 2.81, 11.58], [-3.3, 4.89, 11.58], [-1.62, 0.73, 11.58], [-4.92, 0.0, 12.92], [-0.84, 3.55, 12.92], [-4.08, 2.08, 12.92], [-2.46, 2.81, 14.28], [-3.3, 4.89, 14.28], [-1.62, 0.73, 14.28], [-4.92, 0.0, 15.63], [-0.84, 3.55, 15.63], [-4.08, 2.08, 15.63], [-2.46, 2.81, 16.99], [-3.3, 4.89, 16.99], [-1.62, 0.73, 16.99], [-4.92, 0.0, 18.35], [-0.84, 3.55, 18.35], [-4.08, 2.08, 18.35], [-2.46, 2.81, 19.7], [-3.3, 4.89, 19.7], [-1.62, 0.73, 19.7], [-4.92, 0.0, 21.06], [-0.84, 3.55, 21.06], [-4.08, 2.08, 21.06], [-2.46, 2.81, 22.41], [-3.3, 4.89, 22.41], [-1.62, 0.73, 22.41], [-4.92, 0.0, 23.77], [-0.84, 3.55, 23.77], [-4.08, 2.08, 23.77], [-2.46, 2.81, 25.12], [-3.3, 4.88, 25.12], [-1.62, 0.74, 25.12], [-4.91, 0.0, 26.47], [-0.84, 3.55, 26.46], [-4.08, 2.07, 26.46], [-2.45, 2.8, 27.84], [-3.29, 4.87, 27.83], [-1.59, 0.71, 27.85], [-4.86, 0.02, 29.13], [-0.78, 3.52, 29.13], [-4.14, 2.07, 29.08], [-14.75, 0.0, 7.65], [-10.63, 3.6, 7.64], [-13.95, 2.02, 7.64], [-12.29, 2.81, 8.86], [-13.13, 4.89, 8.83], [-11.45, 0.74, 8.84], [-14.75, 0.0, 10.26], [-10.67, 3.56, 10.24], [-13.91, 2.07, 10.24], [-12.3, 2.81, 11.58], [-13.14, 4.89, 11.58], [-11.45, 0.73, 11.58], [0.0, 0.0, 12.92], [-10.68, 3.55, 12.92], [-13.91, 2.08, 12.92], [-12.3, 2.81, 14.28], [-13.14, 4.89, 14.28], [-11.46, 0.73, 14.28], [0.0, 0.0, 15.63], [-10.68, 3.55, 15.63], [-13.91, 2.08, 15.63], [-12.3, 2.81, 16.99], [-13.14, 4.89, 16.99], [-11.46, 0.73, 16.99], [0.0, 0.0, 18.35], [-10.68, 3.55, 18.35], [-13.91, 2.08, 18.35], [-12.3, 2.81, 19.7], [-13.14, 4.89, 19.7], [-11.46, 0.73, 19.7], [0.0, 0.0, 21.06], [-10.68, 3.55, 21.06], [-13.91, 2.08, 21.06], [-12.3, 2.81, 22.41], [-13.14, 4.89, 22.41], [-11.46, 0.73, 22.41], [0.0, 0.0, 23.77], [-10.68, 3.55, 23.77], [-13.91, 2.08, 23.77], [-12.29, 2.81, 25.13], [-13.14, 4.88, 25.12], [-11.45, 0.74, 25.13], [-14.75, 5.62, 26.46], [-10.69, 3.55, 26.48], [-13.91, 2.07, 26.46], [-12.31, 2.81, 27.85], [-13.16, 4.89, 27.86], [-11.45, 0.74, 27.85], [-14.75, 5.58, 29.15], [-10.63, 3.57, 29.12], [-13.99, 2.01, 29.13], [-4.36, 0.25, 42.63], [-5.84, 4.11, 42.85], [-4.37, 2.75, 41.61], [-2.89, 0.79, 40.3], [-4.36, 4.54, 39.83], [-5.84, 3.04, 38.7], [-4.36, 0.84, 37.82], [-5.84, 4.74, 36.95], [-4.32, 3.0, 36.06], [-2.87, 0.85, 35.15], [-4.34, 4.88, 33.89], [-5.9, 2.92, 33.74], [-4.23, 1.16, 32.35], [-3.38, 5.27, 30.55], [-4.86, 3.75, 31.5], [-7.32, 0.25, 42.63], [-8.79, 4.11, 42.85], [-7.32, 2.75, 41.61], [-5.84, 0.79, 40.3], [-7.31, 4.54, 39.83], [-8.79, 3.04, 38.7], [-7.31, 0.84, 37.82], [-8.79, 4.74, 36.95], [-7.3, 2.97, 36.17], [-5.75, 0.75, 35.26], [-7.29, 4.92, 34.24], [-8.61, 3.08, 33.66], [-7.43, 0.88, 32.48], [-5.85, 0.37, 30.8], [-7.46, 2.99, 30.81], [-10.27, 0.25, 42.63], [-11.74, 4.11, 42.85], [-10.27, 2.75, 41.61], [-8.79, 0.79, 40.3], [-10.26, 4.54, 39.83], [-11.74, 3.04, 38.7], [-10.26, 0.84, 37.82], [-11.74, 4.74, 36.95], [-10.3, 3.02, 36.04], [-8.84, 0.83, 35.22], [-10.3, 4.79, 34.15], [-12.07, 3.1, 33.52], [-10.26, 1.22, 32.61], [-8.62, 5.3, 30.73], [-10.17, 3.87, 31.64], [-13.22, 0.25, 42.63], [-14.69, 4.11, 42.85], [-13.22, 2.75, 41.61], [-11.74, 0.79, 40.3], [-13.21, 4.54, 39.83], [-14.69, 3.04, 38.7], [-13.22, 0.84, 37.82], [-14.69, 4.74, 36.95], [-13.25, 3.03, 36.09], [-11.77, 0.86, 35.18], [-13.34, 4.83, 34.23], [-0.01, 3.14, 32.18], [-13.18, 0.85, 32.56], [-11.13, 0.4, 30.63], [-12.36, 2.71, 30.7], [-1.41, 0.25, 42.63], [-2.89, 4.11, 42.85], [-1.42, 2.75, 41.61], [-14.69, 0.79, 40.3], [-1.41, 4.54, 39.83], [-2.89, 3.04, 38.7], [-1.41, 0.84, 37.82], [-2.89, 4.74, 36.95], [-1.4, 3.04, 36.06], [-14.71, 0.95, 35.08], [-1.36, 4.78, 34.2], [-2.71, 3.09, 33.48], [-1.45, 0.81, 32.53], [-14.59, 5.38, 31.03], [-2.39, 2.69, 30.71]], "largest_force_eV_per_A": 0.058}, "notes_on_the_results": {"warnings": ["The slab of FeP₂ carries a field, by which its levels are put 0.13 eV lower at the interface than in its middle. The values are less sure for that.", "Alone, the slab of FeP₂ has states deep in its gap, as a face that isn't fully reconstructed does. Its bare levels, the dipole and the work may therefore be far from a real surface's, and so may the line-up where the crystals hardly bond.", "The joined cell has rearranged, moving an atom of F in Ag₂F by 1.8 Å, and another search could end elsewhere.", "The crystals have begun to react or mix, and the values include that. These atoms have lost at least half of their shortest bonds to their own crystal, and are bonded to the other: 1 Ag of Ag₂F (from F to P)."]}, "run_times": ["structure search with the learned potential PET-MAD and D3 (228 atoms): 917 s on 16 vCPUs (AMD EPYC).", "r²SCAN+rVV10 potentials and edges of a bulk crystal in our DFT code (6 atoms): 7 s on 16 vCPUs (AMD EPYC).", "HSE06 band edges of a bulk crystal in our DFT code (6 atoms): 6 s on 16 vCPUs (AMD EPYC).", "r²SCAN+rVV10 relaxation of a slab in our DFT code, 3 runs (75 to 228 atoms): 167 to 4,056 s each on 16 vCPUs (Intel Xeon).", "r²SCAN+rVV10 single point of a slab in our DFT code, 3 runs (75 to 228 atoms): 99 to 919 s each on 16 vCPUs (Intel Xeon)."]}